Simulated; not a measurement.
{"property": "local vibrational modes of a defect", "host": "monoclinic ZrO₂", "formula": "ZrO2", "defect": "N on a site of O", "symbol": "N_O", "charge": "+4", "space_group_of_the_host": "P2_1/c", "series": ["Local modes of an atom on a site of O in monoclinic ZrO₂", "Local modes of N_O in monoclinic ZrO₂, by charge", "Local modes of N_O(+4) across hosts"], "method": "Every value is calculated by DFT, and not measured, in the plane-wave PAW program VASP 6.6.1, and is in the meta-GGA r²SCAN unless it's under another method's name. The cell has 72 sites, on the lattice of r²SCAN in our DFT code, with one mean-value k-point, a cutoff of 500 eV and the PAW files N_GW_new, O_GW_new and Zr_sv_GW. Its charge has a uniform background, and its forces no correction for that. Each run began with a rough one in PBEsol, from neutral atoms, whose mismatch in charge can set off a BRMIX warning there. The form and spin that it starts from were the lowest at this charge in HSE06, in a search of many sites, shapes and spins in our DFT code, on an earlier build, in which this charge is stable for some Fermi levels. That leaves out states whose carrier spreads into the host's bands. Such a search misses a lower form in about 4% of cases. r²SCAN relaxed that start, and moved the light atom (N#1) by ±0.02 Å along three axes. The other force constants began as the perfect supercell's in r²SCAN, with guessed springs for new bonds. Those that a local mode needs were then calculated, by further moves along it, until at least 95% of it lay along calculated moves. That analysis is by our own code. To compare methods, the screened hybrid HSE06 and the GGAs PBEsol and RPBE were each set to relax the defect in that cell, and to move it there along the highest of those modes, up to three (only the highest of a degenerate set), allowing for a small change in their shape. All keep that one lattice. Each method's own would change its values. There is no dispersion term, spin–orbit coupling, temperature or zero-point expansion of the lattice.", "lab_check": "For modes of heavier atoms, r²SCAN passed a check against 45 measured lines in semiconductors, with none in an oxide. It found no mode for one. Its harmonic values of the rest were 2.0% off on average and 9% at worst, and its changes between defects in one host were 8% off, with the right sign in 269 of the 270 that were over 3%. HSE06 was about 2% off, and PBEsol and RPBE 3 to 4% too low. Over both H and heavier atoms, 45 isotope shifts were 4.6% off. Most of the measured lines were read in abstracts, reviews and tables, and no mode in a gap of the host's bands was among them.", "known_error": "In 95 defects in oxides, nitrides and other crystals with wide gaps, a cell of about twice this size changed local modes by 0.5% on average and 2.6% at most, but for one that relaxed otherwise. A 2×2×2 k-mesh changed those of about 120 defects by 0.2% on average and 3% at most. Harder PAW files at 950 eV changed 115 defects' modes by 0.5% on average and 7% at most. Moving every atom changed three defects' by at most 0.2%. A mode near a band's edge can count as local in one cell and not in another, and one can be missed if it's weakly localised, above all in a gap, or if it lies mostly on a displaced neighbour. Under 1,000 cm⁻¹ HSE06's values, which come from its forces, are now and then rough. ", "definitions": "A local mode here lies outside the perfect crystal's phonon bands (over 1% above their top, or in a gap and 2.5% clear of them), and has at least 30% of its kinetic energy on the light atoms and their neighbours. The defect's other atoms may have modes of their own, which are given apart, and only where they were calculated and lie over 2% above the bands. The point group is that of the atoms within about 3 Å of the defect, to 0.05 Å. Modes that it makes degenerate are given as one, at their mean, since the cell's shape and its k-points can split them, and can lower the point group too. Wavenumbers are harmonic unless they're called anharmonic, and are for each element's commonest isotope. Whether a mode shows in infrared absorption or Raman scattering isn't calculated. A light atom's force constants and own wavenumbers are with every other atom held, along its three principal axes, and aren't lines of a spectrum. Its quartiles are those of the wavenumbers among which its kinetic energy along that axis is shared once all atoms move. Inside the host's bands these are rough, since they rest mostly on the perfect crystal's force constants, and are no sharp lines. A small v is a vacancy.", "structure_in_r²SCAN": {"shape": "One N lies between the sites, with 2 O at 1.35 to 1.37 Å and 2 Zr at 2.43 to 2.59 Å. A 3-fold site of O is empty, 2.14 Å from the N.", "point_group": "C1", "atoms_Å": {"N#1": "0.000 0.000 0.000", "O#2": "-0.174 -0.788 1.088", "O#3": "-0.522 1.230 0.299", "Zr#4": "1.477 -0.078 -1.923", "Zr#5": "-2.248 0.155 1.271"}, "largest_force_left_eV/Å": 0.006}, "electrons_in_r²SCAN": {"net_spin_μB": 1, "moments_in_the_atoms'_spheres_μB": {"N#1": 0.52, "O#2": 0.14, "O#3": 0.1}, "least_gap_within_one_spin_at_the_k_point_eV": 2.85, "energies_of_other_net_spins_above_it_unrelaxed_eV": {"3 μB": 4.24}}, "top_of_the_host's_phonon_bands_in_r²SCAN": "806 cm⁻¹, from the force constants of a perfect cell of 144 sites. Those lack the long-range field of the longest longitudinal optical waves, which may lie higher, or in a gap. Without that field a gap among the optical bands can also close, and a mode in it then isn't listed.", "local_modes": [{"r²SCAN_wavenumber_cm⁻¹": 1118, "degeneracy": 1, "lies": "39% above the host's phonon bands", "shares_of_its_kinetic_energy": {"N#1": 0.61, "O#2": 0.25, "O#3": 0.14}, "moves_for_a_longest_of_1": {"N#1": "0.43 -0.12 -0.90", "O#2": "-0.11 -0.25 0.53", "O#3": "-0.18 0.36 0.20"}, "changes_of_bonds_with_those_moves": {"N#1–O#2": 1.29, "N#1–O#3": 0.9, "N#1–Zr#4": -0.99, "N#1–Zr#5": 0.83}, "isotopes_in_r²SCAN": [{"change": "¹⁵N in place of ¹⁴N at N#1", "wavenumber_cm⁻¹": 1096, "shift_cm⁻¹": -22.7}], "by_method_cm⁻¹": {"r²SCAN": 1118, "HSE06": 1190, "PBEsol": 1100, "RPBE": 1086}, "methods'_range_as_%_of_their_mean": 9.3}, {"r²SCAN_wavenumber_cm⁻¹": 931, "degeneracy": 1, "lies": "15% above the host's phonon bands", "motion": "N#1 moves to and fro between O#2 and O#3, lengthening one distance as it shortens the other: an asymmetric stretch.", "shares_of_its_kinetic_energy": {"N#1": 0.6, "O#3": 0.21, "O#2": 0.14}, "moves_for_a_longest_of_1": {"N#1": "0.24 -0.94 0.23", "O#2": "-0.01 0.31 -0.31", "O#3": "-0.17 0.51 0.12"}, "changes_of_bonds_with_those_moves": {"N#1–O#2": -1.14, "N#1–O#3": 1.44, "N#1–Zr#5": 0.15}, "isotopes_in_r²SCAN": [{"change": "¹⁵N in place of ¹⁴N at N#1", "wavenumber_cm⁻¹": 912, "shift_cm⁻¹": -18.7}], "by_method_cm⁻¹": {"r²SCAN": 931, "HSE06": 1031, "PBEsol": 941, "RPBE": 908}, "methods'_range_as_%_of_their_mean": 12.9}], "light_atoms_in_r²SCAN": [{"atom": "N#1", "neighbours_Å": {"O#2": 1.354, "O#3": 1.369, "Zr#4": 2.426, "Zr#5": 2.588}, "principal_axes": [{"axis": "-0.44 0.14 0.89", "force_constant_eV/Å²": 43.0, "own_wavenumber_cm⁻¹": 914, "quartiles_cm⁻¹": [360, 1120, 1120]}, {"axis": "-0.23 0.94 -0.26", "force_constant_eV/Å²": 29.1, "own_wavenumber_cm⁻¹": 752, "quartiles_cm⁻¹": [270, 930, 930]}, {"axis": "0.87 0.32 0.38", "force_constant_eV/Å²": 4.79, "own_wavenumber_cm⁻¹": 305, "quartiles_cm⁻¹": [240, 290, 330]}]}], "bonds_by_method_Å": {"mean from N#1 to O#2 and O#3": {"r²SCAN": 1.362, "HSE06": 1.344, "PBEsol": 1.36, "RPBE": 1.371}}, "host_crystal": {"primitive_cell_Å": ["5.1534 0.0000 -0.0098", "0.0000 5.2249 0.0000", "-0.8617 0.0000 5.2606"], "supercell_matrices": {"72 sites": [[-1, 1, 1], [-1, -1, 1], [1, 0, 2]]}}, "run_times": ["r²SCAN relaxation, force constants and local modes, in VASP, in the small cell (72 atoms): 5,098 s on 16 vCPUs (AMD EPYC).", "HSE06 relaxation and displacements, in VASP, in the small cell (72 atoms): 5,942 s on 32 vCPUs (Intel Xeon).", "PBEsol relaxation and displacements, in VASP, in the small cell (72 atoms): 1,200 s on 16 vCPUs (AMD EPYC).", "RPBE relaxation and displacements, in VASP, in the small cell (72 atoms): 1,356 s on 16 vCPUs (AMD EPYC).", "r²SCAN single point at another spin, in VASP, in the small cell (72 atoms): 360 s on 16 vCPUs (Intel Xeon)."]}